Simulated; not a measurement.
{"material": "amorphous Si₇₆Sc₂₄ oxide", "family": "silicate, aluminate and oxynitride glasses", "design": {"Al": 0, "Mg": 0, "Sr": 0, "La": 0, "Y": 0, "Sc": 24, "Ta": 0, "Ti": 0, "nitrogen": 0}, "nominal_atomic_percent": {"Si": 26.39, "Sc": 8.33, "O": 65.28}, "method": "One small cell of this glass, which a learned potential quenched from the melt. r²SCAN in the DFT code relaxed the atoms without spin, in a cell whose volume the potential had set, and HSE06 was run on the result. A gap lies between a cell's highest filled and lowest empty levels at Γ, so tail and defect states count. The formation energy is from the elements' crystals and O₂ and N₂ molecules, with no correction. The quench is many orders of magnitude faster than any real melt's, and the glass has no hydrogen or pores, so a deposited film may be denser or lighter. This composition may crystallise or unmix when it is really melted.", "check_against_measurements": "None of these values has been checked against measurements.", "atoms_in_the_cell": {"O": 51, "Sc": 6, "Si": 21}, "shows_crystalline_order": false, "formation_energy_ev_per_atom": -3.061, "r2scan_gap_ev": 4.555, "hse06_gap_ev": 5.947, "relaxation": {"converged": true, "steps": 6, "energy_change_ev": -0.099, "largest_force_left_ev_per_angstrom": 0.051}, "structure_from_the_learned_potential": {"cubic_cell_side_angstrom": 10.451, "positions_angstrom": {"O": [[4.156, 6.201, 1.14], [3.946, 0.085, 10.27], [3.823, 9.749, 7.654], [1.282, 3.616, 4.43], [5.858, 3.567, 9.248], [7.938, 2.074, 5.433], [0.473, 7.42, 2.103], [8.981, 10.183, 4.813], [1.776, 5.192, 1.348], [6.484, 4.254, 4.853], [9.745, 8.964, 0.286], [9.933, 5.836, 0.29], [6.2, 4.647, 1.136], [2.797, 8.425, 5.564], [10.247, 9.534, 6.863], [7.87, 5.29, 9.317], [7.091, 10.437, 6.582], [5.477, 8.595, 5.859], [8.122, 8.043, 5.99], [6.454, 8.469, 0.763], [6.668, 8.406, 8.244], [3.992, 7.149, 7.532], [9.903, 2.249, 3.223], [3.741, 3.714, 0.307], [2.143, 5.924, 5.202], [10.409, 10.092, 2.519], [9.434, 1.439, 0.805], [9.172, 4.239, 4.977], [10.25, 2.407, 7.201], [1.31, 3.051, 9.351], [10.117, 4.903, 2.731], [2.501, 8.291, 9.438], [6.153, 6.864, 2.795], [4.665, 4.579, 3.146], [7.247, 0.288, 10.332], [9.338, 7.45, 8.783], [8.472, 8.192, 2.51], [8.231, 2.606, 9.27], [6.312, 9.711, 2.954], [2.704, 5.698, 9.371], [1.399, 7.209, 7.413], [9.172, 0.177, 8.811], [3.804, 3.752, 5.335], [1.482, 1.588, 1.6], [5.56, 2.03, 1.06], [0.198, 7.786, 5.05], [1.688, 0.191, 9.105], [1.872, 4.041, 6.997], [10.237, 4.922, 8.26], [7.51, 4.001, 7.147], [5.457, 1.974, 4.139]], "Sc": [[2.366, 1.852, 10.381], [6.848, 0.582, 4.613], [7.819, 8.75, 9.743], [9.139, 0.896, 6.714], [5.635, 0.088, 1.027], [0.205, 9.123, 8.814]], "Si": [[5.409, 3.444, 0.36], [9.499, 8.843, 5.569], [9.385, 5.886, 9.223], [7.368, 3.876, 8.729], [2.296, 4.312, 5.481], [3.07, 5.229, 0.426], [2.669, 6.983, 8.437], [1.591, 7.324, 5.749], [7.788, 3.668, 5.603], [0.334, 5.857, 1.637], [9.912, 8.683, 1.877], [10.447, 1.221, 2.069], [4.053, 8.507, 6.601], [8.55, 1.18, 9.949], [3.088, 9.814, 9.106], [5.339, 5.627, 2.121], [10.228, 3.729, 3.837], [0.654, 3.548, 7.968], [5.095, 3.541, 4.354], [6.853, 8.271, 2.336], [6.875, 8.827, 6.726]]}}, "structure_relaxed_by_dft": {"cubic_cell_side_angstrom": 10.451, "positions_angstrom": {"O": [[4.199, 6.226, 1.164], [3.951, 0.052, 10.267], [3.827, 9.718, 7.664], [1.273, 3.611, 4.419], [5.873, 3.609, 9.247], [7.931, 2.059, 5.428], [0.459, 7.434, 2.098], [9.018, 10.16, 4.832], [1.825, 5.218, 1.443], [6.47, 4.255, 4.927], [9.691, 8.987, 0.292], [10.037, 5.833, 0.243], [6.219, 4.645, 1.155], [2.782, 8.399, 5.598], [10.23, 9.502, 6.902], [7.898, 5.31, 9.348], [7.056, 10.404, 6.524], [5.452, 8.519, 5.86], [8.114, 8.022, 5.984], [6.439, 8.458, 0.765], [6.657, 8.412, 8.222], [3.973, 7.125, 7.575], [9.923, 2.259, 3.189], [3.755, 3.753, 0.316], [2.159, 5.909, 5.145], [0.002, 10.096, 2.507], [9.439, 1.396, 0.808], [9.164, 4.223, 4.951], [10.251, 2.408, 7.161], [1.257, 3.052, 9.337], [10.093, 4.91, 2.711], [2.404, 8.318, 9.385], [6.194, 6.872, 2.811], [4.696, 4.594, 3.165], [7.239, 0.271, 10.33], [9.334, 7.464, 8.779], [8.472, 8.228, 2.508], [8.233, 2.624, 9.33], [6.312, 9.722, 2.94], [2.666, 5.734, 9.445], [1.389, 7.096, 7.394], [9.146, 0.21, 8.793], [3.794, 3.73, 5.332], [1.504, 1.595, 1.558], [5.539, 2.04, 1.021], [0.195, 7.764, 5.066], [1.708, 0.238, 9.104], [1.865, 4.053, 6.989], [10.202, 4.906, 8.217], [7.584, 3.966, 7.178], [5.464, 1.999, 4.129]], "Sc": [[2.36, 1.888, 10.339], [6.846, 0.607, 4.589], [7.778, 8.721, 9.74], [9.132, 0.882, 6.697], [5.625, 0.101, 1.01], [0.177, 9.187, 8.854]], "Si": [[5.419, 3.47, 0.352], [9.502, 8.816, 5.595], [9.411, 5.902, 9.204], [7.399, 3.893, 8.757], [2.292, 4.307, 5.464], [3.088, 5.265, 0.482], [2.63, 6.967, 8.449], [1.588, 7.285, 5.746], [7.801, 3.657, 5.616], [0.355, 5.868, 1.642], [9.909, 8.706, 1.868], [0.024, 1.222, 2.051], [4.042, 8.466, 6.624], [8.535, 1.181, 9.964], [3.076, 9.82, 9.102], [5.38, 5.638, 2.143], [10.229, 3.735, 3.819], [0.631, 3.549, 7.935], [5.102, 3.556, 4.375], [6.86, 8.288, 2.331], [6.856, 8.798, 6.695]]}}, "run_times": ["a learned potential's quench at 7 K/ps in LAMMPS, 4 melts to a run, 4 runs (398 to 403 atoms): 2,810 to 4,871 s each on 4 vCPUs (AMD EPYC, Intel Xeon).", "a learned potential's quench of 6 small cells in LAMMPS (78 atoms): 222 s on 4 vCPUs (AMD EPYC).", "r²SCAN relaxation, 6 runs (78 to 83 atoms): 38 to 74 s each on 16 vCPUs (AMD EPYC, Intel Xeon).", "r²SCAN single point, 6 runs (78 to 83 atoms): 7 to 10 s each on 16 vCPUs (AMD EPYC, Intel Xeon).", "HSE06 single point, 6 runs (78 to 83 atoms): 12 to 25 s each on 16 vCPUs (AMD EPYC)."]}